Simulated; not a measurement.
{"material": "Pm-3n Mo₃Ga(100) on Fm-3m CdO(100)", "family": "metals on semiconductors and insulators", "design": {"substrate": "CdO", "film": "Mo3Ga", "fit": 1}, "method": "One abrupt interface between two stoichiometric slabs in vacuum, at 0 K, with the film strained to the substrate. Indices are on the axes of each space group's standard setting. Each crystal was relaxed beforehand in r²SCAN+rVV10 in VASP. The learned potential PET-MAD ranked its faces and endings, and with D3 chose the arrangement, and but for magnetic metals and some other magnets set the film's thinning and inner displacements and each slab's far face, which DFT holds as they are. r²SCAN+rVV10 in our DFT code (PAW, 480 eV, dipole correction) relaxed up to 6 Å on each side of the interface, and the same atoms of each slab alone, for up to three pairs of endings. The values are those of the pair with the highest work of separation less the cost of its two cuts, which is the potential's less what the bare slabs gain in DFT. Band edges are those of the unstrained bulk crystals in HSE06, plus any spin–orbit shift from r²SCAN in VASP, lined up by the atoms' potentials in each slab's middle, and followed to the interface along any field there.", "check_against_measurements": {"summary": "The barriers were compared with published measurements on 249 pairs, whatever face was measured and with a pair's two barriers related by its measured gap, and were 0.45 eV off for electrons and 0.53 for holes (root mean square), with the largest misses on wide gaps. Their differences between two substrates under one metal beat predicting none, though for electrons only narrowly without the gaps of over 5 eV, but those between two metals on one substrate didn't: they were 0.44 eV off against 0.38, though 70% of those measured at 0.2 eV or more had the right sign. The works were compared with those of 62 pairs, mostly from liquid drops on ceramics or glass and then raised by 28% (the median by which the solid metals' calculated surface energies exceed their liquids' measured surface tensions), and were 0.76 J/m² too high on average, most of all on nitrides, SiC and diamond, and their differences were worse than predicting none (1.04 against 0.54 J/m²). The dipole is unchecked. Where two metals' barriers were calculated to differ by 0.65 eV or more, the measured difference was typically a third of that, so a ranking of metals is the calculation's, and may not hold in real contacts. The 25 electron barriers that were calculated at 0.6 eV or less, with 1.5 eV or more for holes, were 0.5 eV too low on average. About a fifth of the library was added after this comparison: most of its magnets, ordered alloys and semimetals, every crystal of over 24 atoms, and those with Pr, Nd or a noble gas. Eleven electron barriers with those metals, seven of them Cr's, were then 0.77 eV off, or 0.43 without Cr on BN, which was 2.2 eV too low. Three more were stopped unfinished.", "properties": {"electron barrier": {"bar": "missed, with an error in a change of substrate of 0.63 eV, against a bar of 0.40 and 1.31 for predicting no change", "least_change_taken_as_resolved": "0.65 eV"}, "hole barrier": {"bar": "missed, with an error in a change of substrate of 0.80 eV, against a bar of 0.40 and 1.71 for predicting no change", "least_change_taken_as_resolved": "0.8 eV"}}, "failed": {"a barrier's change between two metals on one substrate": "an error of 0.44 eV, against a bar of 0.40 and 0.38 for predicting no change", "work of separation": "an error in a change of 1.04 J/m², against a bar of 0.45 and 0.54 for predicting no change"}}, "known_limit": "Against measurements of liquid metals on crystals with a gap, this method's works of separation did worse than predicting no change. They are those of ideal, clean faces, and can be many times the measured ones, above all on diamond, SiC and nitrides. Our DFT code often warns that a k-mesh, which is shifted off Γ, lacks the crystal's symmetry. For 107 bulk crystals with that warning, the HSE06 gaps were within 0.1 eV of VASP's. Its effect on the slabs is untested.", "warnings": ["Nothing tests how far the two crystals would react in time, or whether this interface could be grown. Other faces, endings or oxygen contents can give very different values."], "caution": "Some of these results are doubtful; see the notes after them.", "substrate": {"formula": "CdO", "space_group": "Fm-3m", "lattice_lengths_A": [4.706, 4.706, 4.706], "face": "(100)", "cells_in_the_ending": 1, "outer_planes_before_relaxing": "CdO, CdO at 2.4 Å", "on_the_relaxed_bare_face": "each element's outermost atom lies at a depth of 0.0 Å for O and 0.0 Å for Cd", "hse06_gap_eV": 0.88, "r2scan_rvv10_gap_without_spin_orbit_coupling_eV": 0.06, "spin_orbit_coupling_included": true, "bare_ionisation_energy_eV": 5.72, "bare_electron_affinity_eV": 4.84}, "film": {"formula": "Mo3Ga", "space_group": "Pm-3n", "lattice_lengths_A": [4.935, 4.935, 4.935], "face": "(100)", "cells_in_the_ending": 1, "outer_planes_before_relaxing": "Mo, Mo₂Ga at 1.2 Å, Mo at 2.5 Å", "on_the_relaxed_bare_face": "each element's outermost atom lies at a depth of 0.0 Å for Mo and 1.0 Å for Ga", "note": "The lattice lengths are the unstrained crystal's, and the bare levels the strained film's.", "bare_work_function_eV": 4.14}, "fit": "1 cell of Mo₃Ga(100) on 2 of CdO(100), with [001] along [001], in 22.1 Å² and 60 atoms; the film is strained by −4.7% and −4.7% in the plane and +2.6% along its normal", "values": {"electron_barrier_eV": -0.8, "hole_barrier_eV": 1.68, "work_of_separation_J_per_m2": 2.32, "shortest_distance_across_A": 1.97, "interface_dipole_eV": 0.1}, "standard_errors": {"work_of_separation_J_per_m2": 0.1, "electron_barrier_eV": 0.83, "hole_barrier_eV": 0.83, "interface_dipole_eV": 0.99, "shortest_distance_across_A": 0.14}, "definitions": {"electron_barrier_eV": "The substrate's conduction edge less the Fermi level.", "hole_barrier_eV": "The Fermi level less the substrate's valence edge.", "work_of_separation_J_per_m2": "The energy to part the interface into two relaxed slabs, with the film still strained.", "shortest_distance_across_A": "The shortest distance between an atom of the substrate and one of the film.", "interface_dipole_eV": "How far joining raises the film's levels against the substrate's, from where a common vacuum level puts them.", "standard_errors": "Rough allowances for tied endings, a field in a slab, charge in r²SCAN's bands or a semimetal's gap on the k-mesh. They aren't statistical, and leave out the method's own error."}, "search": ["the learned potential PET-MAD, with D3's dispersion, relaxed 32 placings of 2 pairs of endings, and has a work of separation of 2.32 J/m² for this one", "CdO ends, before relaxing and in one cell of its face, in CdO, CdO at 2.4 Å", "Mo₃Ga ends, before relaxing and in one cell of its face, in Mo, Mo₂Ga at 1.2 Å, Mo at 2.5 Å"], "other_endings": ["in the same DFT with Mo₃Ga ending in Mo₂Ga, Mo at 1.2 Å, Mo₂Ga at 2.5 Å, which ranks 0.18 J/m² behind: electron barrier −1.27 eV, hole barrier 2.15 eV, dipole +1.28 eV and work of separation 2.13 J/m², with a bare work function of 4.84 eV for Mo₃Ga and Mo–O nearest across (its joined cell's furthest atom, of O, moved 0.62 Å; less sure, for charge in r²SCAN's own bands and a negative barrier)", "another pair of endings ties with the first, in this ranking or in the potential's alone, so its values could have come first"], "bonding": "shortest distance across 1.97 Å (Mo–O, the film's atom first); contacts within 1.17 times their covalent radii and 0.7 Å of both atoms' shortest: Mo–O 4.5 per nm² at 1.97 Å, Ga–Cd 4.5 per nm² at 3.09 Å, Mo–Cd 9.0 per nm² at 3.25–3.26 Å", "structure": {"cell_A": [[3.327, 3.327, 0.0], [-3.327, 3.327, 0.0], [0.0, 0.0, 48.0]], "symbols": "Cd O Cd O Cd O Cd O Cd O Cd O Cd O Cd O Cd O Cd O Cd O Cd O Cd O Cd O Cd O Cd O Cd O Cd O Cd O Cd O Mo Mo Ga Mo Mo Mo Ga Mo Mo Mo Ga Mo Mo Mo Ga Mo Mo Mo Ga Mo", "substrate_atoms": 40, "positions_from_the_learned_potential_A": [[-1.66, 4.99, 6.7], [-0.0, 6.65, 6.69], [3.32, 3.33, 9.02], [1.66, 1.66, 9.04], [1.66, 1.66, 11.36], [0.0, 0.0, 11.36], [0.0, 0.0, 13.72], [1.66, 1.66, 13.72], [1.66, 1.66, 16.07], [0.0, 0.0, 16.07], [0.0, 0.0, 18.42], [1.66, 1.66, 18.42], [1.66, 1.66, 20.78], [0.0, 0.0, 20.78], [0.0, 0.0, 23.13], [1.66, 1.66, 23.13], [1.66, 1.66, 25.45], [0.0, 0.0, 25.52], [0.0, 0.0, 27.79], [1.66, 1.66, 27.71], [1.66, 4.99, 6.7], [-0.0, 3.33, 6.69], [-0.0, 3.33, 9.02], [1.66, 4.99, 9.04], [1.66, 4.99, 11.36], [0.0, 3.33, 11.36], [0.0, 3.33, 13.72], [1.66, 4.99, 13.72], [1.66, 4.99, 16.07], [0.0, 3.33, 16.07], [0.0, 3.33, 18.42], [1.66, 4.99, 18.42], [1.66, 4.99, 20.78], [0.0, 3.33, 20.78], [0.0, 3.33, 23.13], [1.66, 4.99, 23.13], [-1.66, 1.66, 25.4], [-0.0, 3.33, 25.58], [0.0, 3.33, 27.92], [-1.66, 1.67, 27.9], [0.83, 2.51, 40.93], [-0.8, 4.14, 40.93], [-3.31, 3.33, 41.31], [-1.65, 1.66, 39.97], [-0.81, 5.83, 38.61], [-2.5, 4.14, 38.61], [0.01, 3.33, 38.54], [-1.65, 1.66, 37.35], [0.84, 2.5, 36.09], [-0.81, 4.15, 36.09], [-3.31, 3.33, 36.09], [-1.65, 1.66, 34.82], [-0.81, 5.83, 33.56], [-2.49, 4.15, 33.56], [0.02, 3.32, 33.58], [-1.65, 1.66, 32.34], [0.83, 2.51, 31.05], [-0.8, 4.14, 31.07], [-3.31, 3.33, 30.95], [-1.65, 1.66, 29.84]], "relaxed_positions_A": [[-1.66, 4.99, 6.7], [-0.0, 6.65, 6.69], [3.32, 3.33, 9.02], [1.66, 1.66, 9.04], [1.66, 1.66, 11.36], [0.0, 0.0, 11.36], [0.0, 0.0, 13.72], [1.66, 1.66, 13.72], [1.66, 1.66, 16.07], [0.0, 0.0, 16.07], [0.0, 0.0, 18.42], [1.66, 1.66, 18.42], [1.66, 1.66, 20.78], [0.0, 0.0, 20.78], [0.0, 0.0, 23.13], [1.66, 1.66, 23.13], [1.66, 1.66, 25.46], [0.0, -0.0, 25.5], [0.0, -0.0, 27.79], [1.66, 1.67, 27.7], [1.66, 4.99, 6.7], [-0.0, 3.33, 6.69], [-0.0, 3.33, 9.02], [1.66, 4.99, 9.04], [1.66, 4.99, 11.36], [0.0, 3.33, 11.36], [0.0, 3.33, 13.72], [1.66, 4.99, 13.72], [1.66, 4.99, 16.07], [0.0, 3.33, 16.07], [0.0, 3.33, 18.42], [1.66, 4.99, 18.42], [1.66, 4.99, 20.78], [0.0, 3.33, 20.78], [0.0, 3.33, 23.13], [1.66, 4.99, 23.13], [-1.66, 1.66, 25.41], [0.0, 3.33, 25.53], [0.0, 3.33, 27.94], [-1.66, 1.66, 27.82], [0.83, 2.51, 40.9], [-0.8, 4.13, 40.91], [-3.32, 3.32, 41.28], [-1.65, 1.66, 39.95], [-0.81, 5.83, 38.59], [-2.5, 4.14, 38.59], [0.01, 3.32, 38.52], [-1.65, 1.66, 37.33], [0.84, 2.49, 36.07], [-0.81, 4.15, 36.07], [-3.31, 3.32, 36.07], [-1.65, 1.66, 34.78], [-0.81, 5.82, 33.5], [-2.49, 4.14, 33.5], [0.01, 3.32, 33.53], [-1.65, 1.66, 32.29], [0.84, 2.49, 30.98], [-0.82, 4.15, 30.98], [-3.32, 3.32, 30.88], [-1.65, 1.66, 29.78]], "largest_force_eV_per_A": 0.039}, "notes_on_the_results": {"warnings": ["r²SCAN all but closes CdO's gap, so its edges are less sure.", "The Fermi level has reached r²SCAN's own conduction band, whose carriers hold it back, so the barriers are less sure. The edges are read just behind the relaxed atoms.", "A negative barrier's size isn't reliable, since the edges were corrected after the charge had settled, and the k-mesh misses the band's extremum. It means that there is little or no barrier, and that the other is about the gap."]}, "run_times": ["structure search with the learned potential PET-MAD and D3 (60 atoms): 131 s on 16 vCPUs (AMD EPYC).", "r²SCAN+rVV10 potentials and edges of a bulk crystal in our DFT code (2 atoms): 6 s on 16 vCPUs (AMD EPYC).", "HSE06 band edges of a bulk crystal in our DFT code (2 atoms): 5 s on 16 vCPUs (AMD EPYC).", "r²SCAN+rVV10 relaxation of a slab in our DFT code, 5 runs (20 to 60 atoms): 51 to 452 s each on 16 vCPUs (Intel Xeon).", "r²SCAN+rVV10 single point of a slab in our DFT code, 5 runs (20 to 60 atoms): 49 to 230 s each on 16 vCPUs (AMD EPYC, Intel Xeon)."]}